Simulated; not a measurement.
{"material": "P2₁2₁2₁ Ag₂GeO₃(001) on Pn-3m Ag₂O(110)", "family": "junctions of semiconductors and insulators", "design": {"substrate": "Ag2O", "film": "Ag2GeO3", "fit": 1}, "method": "One abrupt interface between two stoichiometric slabs in vacuum, at 0 K, with the film strained to the substrate. Indices are on the axes of each space group's standard setting. Each crystal was relaxed beforehand in r²SCAN+rVV10 in VASP. The learned potential PET-MAD ranked its faces and endings, and with D3 chose the arrangement, and but for magnetic metals and some other magnets set the film's thinning and inner displacements and each slab's far face, which DFT holds as they are. r²SCAN+rVV10 in our DFT code (PAW, 480 eV, dipole correction) relaxed up to 6 Å on each side of the interface, and the same atoms of each slab alone, for up to three pairs of endings. The values are those of the pair with the highest work of separation less the cost of its two cuts, which is the potential's less what the bare slabs gain in DFT. Band edges are those of the unstrained bulk crystals in HSE06, plus any spin–orbit shift from r²SCAN in VASP, lined up by the atoms' potentials in each slab's middle, and followed to the interface along any field there.", "check_against_measurements": {"summary": "The valence offsets were compared with published measurements on 103 pairs, whatever face was measured, and the conduction offsets on 40, many of them derived from measured gaps. They were 0.91 and 0.93 eV off (root mean square). Half of the valence offsets were within 0.38 eV, but 19 missed by over 1 eV, and the worst by 3.9 eV. Sorted afterwards, those with a face that is said to be made neutral by a partly filled plane, or with a warning of a field, did no better than predicting no change, and those with a gap of over 6 eV were about 1.2 eV off. The work and the dipole are unchecked. About a fifth of the library was added after this comparison: most of its magnets, ordered alloys and semimetals, every crystal of over 24 atoms, and those with Pr, Nd or a noble gas.", "properties": {"valence offset": {"bar": "missed, with a mean error in a change of 0.92 eV, against a bar of 0.35 and 1.76 for predicting no change", "least_change_taken_as_resolved": "0.95 eV"}, "conduction offset": {"bar": "missed, with a mean error in a change of 0.70 eV, against a bar of 0.35 and 1.42 for predicting no change", "least_change_taken_as_resolved": "0.95 eV"}}}, "warnings": ["Nothing tests how far the two crystals would react in time, or whether this interface could be grown. Other faces, endings or oxygen contents can give very different values."], "caution": "Some of these results are doubtful; see the notes after them.", "substrate": {"formula": "Ag2O", "space_group": "Pn-3m", "lattice_lengths_A": [4.729, 4.729, 4.729], "face": "(110)", "cells_in_the_ending": 1, "outer_planes_before_relaxing": "Ag, Ag₂O₂ at 1.7 Å (the cut goes through a plane of Ag₂, and leaves it partly filled, with Ag)", "on_the_relaxed_bare_face": "each element's outermost atom lies at a depth of 0.0 Å for Ag and 0.6 Å for O", "hse06_gap_eV": 1.03, "r2scan_rvv10_gap_without_spin_orbit_coupling_eV": 0.24, "spin_orbit_coupling_included": true, "bare_ionisation_energy_eV": 5.29, "bare_electron_affinity_eV": 4.26}, "film": {"formula": "Ag2GeO3", "space_group": "P2_12_12_1", "lattice_lengths_A": [4.652, 6.931, 10.489], "face": "(001)", "cells_in_the_ending": 1, "outer_planes_before_relaxing": "AgO, Ag at 1.1 Å, GeO₂ at 1.8 Å, GeO₂ at 2.9 Å", "on_the_relaxed_bare_face": "each element's outermost atom lies at a depth of 0.0 Å for O, 0.6 Å for Ag and 1.5 Å for Ge", "note": "The lattice lengths are the unstrained crystal's, and the bare levels the strained film's.", "hse06_gap_eV": 1.24, "r2scan_rvv10_gap_without_spin_orbit_coupling_eV": 0.4, "spin_orbit_coupling_included": true, "bare_ionisation_energy_eV": 6.87, "bare_electron_affinity_eV": 5.63}, "fit": "1 cell of Ag₂GeO₃(001) on 1 of Ag₂O(110), with [100] along [001], in 31.6 Å² and 102 atoms; the film is strained by +1.7% and −3.5% in the plane and +1.1% along its normal", "values": {"valence_offset_eV": -0.42, "conduction_offset_eV": -0.22, "work_of_separation_J_per_m2": 1.61, "shortest_distance_across_A": 2.18, "interface_dipole_eV": 1.16, "alignment": "staggered (type II), with the lower conduction edge in Ag₂GeO₃ and the higher valence edge in Ag₂O"}, "standard_errors": {}, "definitions": {"valence_offset_eV": "The film's valence edge less the substrate's.", "conduction_offset_eV": "The film's conduction edge less the substrate's.", "work_of_separation_J_per_m2": "The energy to part the interface into two relaxed slabs, with the film still strained.", "shortest_distance_across_A": "The shortest distance between an atom of the substrate and one of the film.", "interface_dipole_eV": "How far joining raises the film's levels against the substrate's, from where a common vacuum level puts them."}, "search": ["the learned potential PET-MAD, with D3's dispersion, relaxed 32 placings, and has a work of separation of 1.60 J/m² for this one", "Ag₂O ends, before relaxing and in one cell of its face, in Ag, Ag₂O₂ at 1.7 Å (the cut goes through a plane of Ag₂, and leaves it partly filled, with Ag)", "Ag₂GeO₃ ends, before relaxing and in one cell of its face, in AgO, Ag at 1.1 Å, GeO₂ at 1.8 Å, GeO₂ at 2.9 Å", "Ag₂GeO₃ is chiral, and the search may have laid it in either hand"], "other_endings": [], "bonding": "shortest distance across 2.18 Å (Ag–O, the film's atom first); contacts within 1.17 times their covalent radii and 0.7 Å of both atoms' shortest: Ag–O 3.2 per nm² at 2.18 Å, O–Ag 3.2 per nm² at 2.29 Å, Ag–Ag 6.3 per nm² at 2.80–2.82 Å", "structure": {"cell_A": [[4.729, 0.0, 0.0], [0.0, 6.687, 0.0], [0.0, 0.0, 61.44]], "symbols": "Ag Ag Ag O O Ag Ag Ag Ag O O Ag Ag Ag Ag O O Ag Ag Ag Ag O O Ag Ag Ag Ag O O Ag Ag Ag Ag O O Ag Ag Ag Ag O O Ag Ag O Ag Ge O O O O Ge Ag O Ag Ag O Ag Ge O O O O Ge Ag O Ag Ag O Ag Ge O O O O Ge Ag O Ag Ag O Ag Ge O O O O Ge Ag O Ag Ag O Ag Ge O O O O Ge Ag O Ag", "substrate_atoms": 42, "positions_from_the_learned_potential_A": [[2.15, 0.01, 6.52], [3.85, 1.83, 7.47], [3.86, 4.88, 7.46], [0.09, 0.02, 7.19], [2.53, 3.36, 7.28], [1.35, 3.36, 8.94], [1.01, 0.01, 9.1], [3.59, 5.02, 10.65], [3.59, 1.69, 10.64], [0.09, 3.36, 10.59], [2.38, 0.01, 10.67], [1.18, 0.0, 12.32], [1.18, 3.34, 12.32], [3.55, 1.67, 14.0], [3.55, 5.02, 14.0], [0.0, 0.0, 14.0], [2.36, 3.34, 14.0], [1.18, 3.34, 15.67], [1.18, 0.0, 15.67], [3.55, 5.02, 17.34], [3.55, 1.67, 17.34], [0.0, 3.34, 17.34], [2.36, 0.0, 17.34], [1.18, 0.0, 19.01], [1.18, 3.34, 19.01], [3.55, 1.67, 20.68], [3.55, 5.02, 20.68], [0.0, 0.0, 20.68], [2.36, 3.34, 20.68], [1.18, 3.34, 22.35], [1.18, 0.0, 22.35], [3.53, 5.03, 24.0], [3.51, 1.69, 24.04], [4.72, 3.35, 24.02], [2.34, 0.01, 24.05], [0.98, 6.66, 25.6], [0.9, 3.28, 25.88], [3.23, 1.65, 27.22], [3.17, 4.94, 27.17], [4.37, 6.61, 27.12], [1.96, 3.3, 27.65], [0.81, 5.6, 28.77], [3.17, 4.07, 54.28], [4.54, 5.6, 54.92], [0.82, 2.61, 53.64], [0.55, 5.93, 53.43], [1.75, 0.58, 53.4], [1.38, 4.54, 52.76], [3.59, 2.48, 52.47], [4.16, 6.35, 52.07], [2.93, 0.94, 52.09], [2.72, 4.36, 51.16], [2.22, 0.91, 50.48], [0.7, 2.52, 50.23], [0.84, 5.93, 49.79], [4.1, 4.2, 49.55], [3.61, 0.96, 48.68], [3.29, 4.29, 48.0], [2.12, 2.94, 47.96], [2.43, 5.75, 47.74], [0.06, 1.22, 46.92], [4.48, 4.03, 46.7], [0.93, 2.68, 46.66], [1.24, 6.0, 45.98], [1.73, 2.76, 45.11], [3.27, 1.11, 44.94], [3.1, 4.45, 44.42], [4.63, 6.1, 44.25], [0.39, 2.66, 43.38], [0.71, 6.02, 42.7], [1.89, 0.68, 42.67], [1.57, 4.56, 42.43], [3.94, 2.41, 41.62], [4.25, 6.28, 41.4], [3.08, 0.95, 41.36], [2.76, 4.3, 40.68], [2.27, 0.86, 39.81], [0.73, 2.51, 39.63], [0.9, 5.86, 39.13], [4.1, 4.2, 38.95], [3.61, 0.96, 38.08], [3.29, 4.29, 37.4], [2.12, 2.94, 37.36], [2.43, 5.75, 37.14], [0.06, 1.22, 36.32], [4.48, 4.03, 36.09], [0.93, 2.68, 36.06], [1.24, 6.0, 35.38], [1.71, 2.76, 34.5], [3.27, 1.11, 34.32], [3.09, 4.45, 33.82], [4.65, 6.09, 33.65], [0.38, 2.68, 32.74], [0.75, 6.02, 32.11], [1.9, 0.71, 32.1], [1.59, 4.55, 31.79], [3.91, 2.38, 30.91], [4.22, 6.25, 30.85], [3.02, 0.9, 30.71], [2.95, 4.29, 29.95], [2.1, 0.75, 29.27], [0.56, 2.72, 29.19]], "relaxed_positions_A": [[2.15, 0.01, 6.52], [3.85, 1.83, 7.47], [3.86, 4.88, 7.46], [0.09, 0.02, 7.19], [2.53, 3.36, 7.28], [1.35, 3.36, 8.94], [1.01, 0.01, 9.1], [3.59, 5.02, 10.65], [3.59, 1.69, 10.64], [0.09, 3.36, 10.59], [2.38, 0.01, 10.67], [1.18, 0.0, 12.32], [1.18, 3.34, 12.32], [3.55, 1.67, 14.0], [3.55, 5.02, 14.0], [0.0, 0.0, 14.0], [2.36, 3.34, 14.0], [1.18, 3.34, 15.67], [1.18, 0.0, 15.67], [3.55, 5.02, 17.34], [3.55, 1.67, 17.34], [0.0, 3.34, 17.34], [2.36, 0.0, 17.34], [1.18, 0.0, 19.01], [1.18, 3.34, 19.01], [3.55, 1.67, 20.68], [3.55, 5.02, 20.68], [0.0, 0.0, 20.68], [2.36, 3.34, 20.68], [1.18, 3.34, 22.35], [1.18, 0.0, 22.35], [3.53, 5.02, 23.99], [3.51, 1.69, 24.04], [4.72, 3.35, 24.02], [2.35, 0.01, 24.03], [0.98, 6.64, 25.57], [0.92, 3.28, 25.86], [3.23, 1.65, 27.2], [3.15, 4.95, 27.21], [4.37, 6.59, 27.09], [1.96, 3.3, 27.65], [0.81, 5.63, 28.77], [3.17, 4.07, 54.27], [4.53, 5.61, 54.9], [0.82, 2.61, 53.63], [0.55, 5.94, 53.42], [1.75, 0.58, 53.39], [1.37, 4.55, 52.75], [3.59, 2.48, 52.46], [4.16, 6.36, 52.06], [2.93, 0.94, 52.08], [2.72, 4.36, 51.15], [2.22, 0.91, 50.47], [0.69, 2.52, 50.22], [0.84, 5.93, 49.78], [4.1, 4.21, 49.54], [3.61, 0.97, 48.67], [3.29, 4.3, 47.99], [2.12, 2.94, 47.95], [2.42, 5.76, 47.73], [0.06, 1.22, 46.91], [4.48, 4.03, 46.69], [0.92, 2.68, 46.65], [1.24, 6.01, 45.97], [1.73, 2.77, 45.1], [3.27, 1.12, 44.93], [3.09, 4.46, 44.41], [4.63, 6.11, 44.24], [0.39, 2.67, 43.37], [0.71, 6.02, 42.69], [1.88, 0.69, 42.66], [1.57, 4.56, 42.42], [3.94, 2.41, 41.61], [4.25, 6.29, 41.39], [3.07, 0.95, 41.35], [2.76, 4.31, 40.66], [2.26, 0.87, 39.8], [0.73, 2.52, 39.62], [0.9, 5.86, 39.12], [4.1, 4.21, 38.94], [3.61, 0.97, 38.07], [3.29, 4.3, 37.38], [2.12, 2.94, 37.35], [2.42, 5.76, 37.13], [0.06, 1.22, 36.31], [4.48, 4.03, 36.08], [0.92, 2.68, 36.05], [1.24, 6.01, 35.37], [1.72, 2.75, 34.49], [3.28, 1.11, 34.33], [3.08, 4.45, 33.8], [4.64, 6.08, 33.64], [0.38, 2.68, 32.73], [0.75, 6.01, 32.11], [1.91, 0.7, 32.11], [1.59, 4.55, 31.78], [3.91, 2.38, 30.92], [4.24, 6.26, 30.84], [3.02, 0.89, 30.72], [2.96, 4.3, 29.95], [2.1, 0.77, 29.28], [0.55, 2.72, 29.2]], "largest_force_eV_per_A": 0.035}, "notes_on_the_results": {"warnings": ["Ag₂O's bare levels, and so the dipole, are those of its partly filled plane, and may be far from a real surface's. So may the line-up, where the crystals hardly bond.", "Alone, the slab of Ag₂O has rearranged, moving an atom of Ag by 2.0 Å. Its bare levels are that slab's, and the work is measured against it."]}, "run_times": ["structure search with the learned potential PET-MAD and D3 (102 atoms): 192 s on 16 vCPUs (AMD EPYC).", "r²SCAN+rVV10 potentials and edges of a bulk crystal in our DFT code, 2 runs (6 to 24 atoms): 4 to 10 s each on 16 vCPUs (AMD EPYC).", "HSE06 band edges of a bulk crystal in our DFT code (6 atoms): 6 s on 16 vCPUs (AMD EPYC).", "HSE06 band edges of a bulk crystal in our DFT code (24 atoms): 21 s on 60 vCPUs (AMD EPYC).", "r²SCAN+rVV10 relaxation of a slab in our DFT code, 3 runs (42 to 102 atoms): 55 to 197 s each on 16 vCPUs (AMD EPYC).", "r²SCAN+rVV10 single point of a slab in our DFT code, 3 runs (42 to 102 atoms): 39 to 165 s each on 16 vCPUs (AMD EPYC)."]}